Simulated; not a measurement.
{"formula": "Ni3Cu3In2", "space_group": "Pmmm", "property": "orbital make-up of the electronic states", "method": {"name": "r²SCAN, with Löwdin's projections of the states", "program": "our DFT code", "known_error": "In our tests on 61 crystals, our DFT code and VASP agreed within 0.05 eV on a centre and 1 point on a share nine times in ten, but another choice of orbitals often changes a share by 10 to 60% of itself, and typically moves a centre by 0.1 eV, or by 0.3 for an early metal's d and 0.7 for a metal's p."}, "notes": ["Our DFT code projects the states on free atoms' orbitals, made orthogonal by Löwdin's method, and our own script averages over energy, so counts and shares are approximate.", "A shell's centre is the mean energy of the middle 80% of its filled states, over all its element's atoms, and its marks are the means around their 10% and 90% points. Its count includes its share of the bonds, so a formally empty shell has one too.", "Energies are from the Fermi level, and states are counted down to −12 eV, or −17 for In 5s and In 5p. A shell may have gaps between its marks, so its centre is a mean and needn't be a level. Weight in a distant band can pull a mark far out, and the centre too.", "Densities of states are of both spins, and are converged to about 5%, except beside narrow peaks and in dips. Those at the Fermi level are averaged over about 0.1 eV, so beside a steep edge they take in its tail.", "The rest of the states lies in shells that aren't named, such as most elements' outer s, or in no orbital, as between the atoms. Most metals' empty p shells aren't projected on, so their neighbours' counts and shares take in part of that weight.", "These states are calculated without spin–orbit coupling, which would split In 5p."], "structure": {"cell": {"a": 3.768, "b": 3.829, "c": 7.273}, "sites": [["Ni", "1a", 0, 0, 0], ["Ni", "1c", 0, 0, 0.5], ["Ni", "1f", 0.5, 0.5, 0], ["Cu", "1h", 0.5, 0.5, 0.5], ["Cu", "2r", 0, 0.5, 0.2456], ["In", "2s", 0.5, 0, 0.2458]], "relaxed_in": "r²SCAN", "starting_structure": "a guess, made by putting other elements into a known structure and scaling its cell"}, "values": {"filled_shells": {"Ni 3d": {"electrons_per_atom": 9.0, "centre_eV": -1.65, "lower_mark_eV": -3.3, "upper_mark_eV": -0.8}, "Cu 3d": {"electrons_per_atom": 9.7, "centre_eV": -3.23, "lower_mark_eV": -4.2, "upper_mark_eV": -1.9}, "In 5s": {"electrons_per_atom": 1.3, "centre_eV": -6.62, "lower_mark_eV": -9.3, "upper_mark_eV": -1.7}, "In 5p": {"electrons_per_atom": 2.5, "centre_eV": -4.16, "lower_mark_eV": -7.4, "upper_mark_eV": -1.2}}, "states_at_the_fermi_level_per_eV_per_atom": 0.34, "mean_states_per_eV_per_atom_in_ranges_from_the_fermi_level": {"−1.5 to 0 eV": 1.36, "−0.3 to 0 eV": 0.35, "0 to 0.3 eV": 0.41, "0 to 1.5 eV": 0.35}, "shares_at_the_fermi_level_percent": {"Ni 3d": 47, "In 5p": 23, "Cu 3d": 12, "In 5s": 3, "the rest": 14}, "states_at_the_fermi_level_per_eV_per_atom_of_its_element": {"Ni 3d": 0.42, "Cu 3d": 0.11, "In 5s": 0.045, "In 5p": 0.31}}, "ground_state": {"method": "r²SCAN", "program": "our DFT code", "energy_above_hull_meV_per_atom": 73, "magnetic_order": "none"}, "notes_on_the_results": {"notes": ["Within 1.5 eV of the Fermi level the density of states, per eV and atom and averaged over about 0.1 eV, is highest (2.56) at −1.30 eV. It stays above half of that from −2.33 to −0.78 eV, which reaches beyond those 1.5 eV. Within 1.5 eV of the Fermi level it is lowest (0.25) at the upper end of that range."]}, "run_times": {"this_property": ["Our DFT code, r²SCAN single point with density of states (8 atoms, 450 k-points, 2,601-point k-mesh for the density of states): 22 s on 16 vCPUs (AMD EPYC)."]}}